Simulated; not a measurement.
{"material": "R3m InSe(0001) on P4₂/nmc ZrO₂(101)", "family": "junctions of semiconductors and insulators", "design": {"substrate": "ZrO2 P4_2/nmc", "film": "InSe R3m", "fit": 1}, "method": "One abrupt interface between two stoichiometric slabs in vacuum, at 0 K, with the film strained to the substrate. Indices are on the axes of each space group's standard setting. Each crystal was relaxed beforehand in r²SCAN+rVV10 in VASP. The learned potential PET-MAD ranked its faces and endings, and with D3 chose the arrangement, and but for magnetic metals and some other magnets set the film's thinning and inner displacements and each slab's far face, which DFT holds as they are. r²SCAN+rVV10 in our DFT code (PAW, 480 eV, dipole correction) relaxed up to 6 Å on each side of the interface, and the same atoms of each slab alone, for up to three pairs of endings. The values are those of the pair with the highest work of separation less the cost of its two cuts, which is the potential's less what the bare slabs gain in DFT. Band edges are those of the unstrained bulk crystals in HSE06, plus any spin–orbit shift from r²SCAN in VASP, lined up by the atoms' potentials in each slab's middle, and followed to the interface along any field there.", "check_against_measurements": {"summary": "The valence offsets were compared with published measurements on 103 pairs, whatever face was measured, and the conduction offsets on 40, many of them derived from measured gaps. They were 0.91 and 0.93 eV off (root mean square). Half of the valence offsets were within 0.38 eV, but 19 missed by over 1 eV, and the worst by 3.9 eV. Sorted afterwards, those with a face that is said to be made neutral by a partly filled plane, or with a warning of a field, did no better than predicting no change, and those with a gap of over 6 eV were about 1.2 eV off. The work and the dipole are unchecked. About a fifth of the library was added after this comparison: most of its magnets, ordered alloys and semimetals, every crystal of over 24 atoms, and those with Pr, Nd or a noble gas.", "properties": {"valence offset": {"bar": "missed, with a mean error in a change of 0.92 eV, against a bar of 0.35 and 1.76 for predicting no change", "least_change_taken_as_resolved": "0.95 eV"}, "conduction offset": {"bar": "missed, with a mean error in a change of 0.70 eV, against a bar of 0.35 and 1.42 for predicting no change", "least_change_taken_as_resolved": "0.95 eV"}}}, "known_limit": "Our DFT code often warns that a k-mesh, which is shifted off Γ, lacks the crystal's symmetry. For 107 bulk crystals with that warning, the HSE06 gaps were within 0.1 eV of VASP's. Its effect on the slabs is untested.", "warnings": ["Nothing tests how far the two crystals would react in time, or whether this interface could be grown. Other faces, endings or oxygen contents can give very different values."], "substrate": {"formula": "ZrO2", "space_group": "P4_2/nmc", "lattice_lengths_A": [3.596, 3.596, 5.201], "face": "(101)", "cells_in_the_ending": 1, "outer_planes_before_relaxing": "O₂, Zr₂ at 0.9 Å, O₂ at 1.6 Å, O₂ at 3.1 Å", "on_the_relaxed_bare_face": "each element's outermost atom lies at a depth of 0.0 Å for O and 0.8 Å for Zr", "hse06_gap_eV": 5.69, "r2scan_rvv10_gap_without_spin_orbit_coupling_eV": 4.58, "spin_orbit_coupling_included": true, "bare_ionisation_energy_eV": 8.26, "bare_electron_affinity_eV": 2.57}, "film": {"formula": "InSe", "space_group": "R3m", "lattice_lengths_A": [4.022, 4.022, 25.297], "face": "(0001)", "cells_in_the_ending": 1, "outer_planes_before_relaxing": "Se, In at 1.3 Å", "on_the_relaxed_bare_face": "each element's outermost atom lies at a depth of 0.0 Å for Se and 1.2 Å for In", "note": "The lattice lengths are the unstrained crystal's, and the bare levels the strained film's.", "hse06_gap_eV": 1.12, "r2scan_rvv10_gap_without_spin_orbit_coupling_eV": 0.8, "spin_orbit_coupling_included": true, "bare_ionisation_energy_eV": 5.74, "bare_electron_affinity_eV": 4.61}, "fit": "3 cells of InSe(0001) on 2 of ZrO₂(101), with [1-100] along [010], in 45.5 Å² and 120 atoms; the film is strained by +4.8% and +3.2% in the plane and −2.9% along its normal", "values": {"valence_offset_eV": 2.53, "conduction_offset_eV": -2.04, "work_of_separation_J_per_m2": 0.29, "shortest_distance_across_A": 3.13, "interface_dipole_eV": 0.0, "alignment": "straddling (type I), with the lower conduction edge in InSe and the higher valence edge in InSe"}, "standard_errors": {}, "definitions": {"valence_offset_eV": "The film's valence edge less the substrate's.", "conduction_offset_eV": "The film's conduction edge less the substrate's.", "work_of_separation_J_per_m2": "The energy to part the interface into two relaxed slabs, with the film still strained.", "shortest_distance_across_A": "The shortest distance between an atom of the substrate and one of the film.", "interface_dipole_eV": "How far joining raises the film's levels against the substrate's, from where a common vacuum level puts them."}, "search": ["the learned potential PET-MAD, with D3's dispersion, relaxed 32 placings, and has a work of separation of 0.31 J/m² for this one", "ZrO₂ ends, before relaxing and in one cell of its face, in O₂, Zr₂ at 0.9 Å, O₂ at 1.6 Å, O₂ at 3.1 Å", "InSe ends, before relaxing and in one cell of its face, in Se, In at 1.3 Å"], "other_endings": [], "bonding": "shortest distance across 3.13 Å (Se–O, the film's atom first); contacts within 1.17 times their covalent radii and 0.7 Å of both atoms' shortest: none", "structure": {"cell_A": [[-7.192, 0.0, 0.0], [-3.596, -6.323, 0.0], [0.0, 0.0, 57.6]], "symbols": "O O Zr Zr O O O O Zr Zr O O O O Zr Zr O O O O Zr Zr O O O O Zr Zr O O O O Zr Zr O O O O Zr Zr O O O O Zr Zr O O O O Zr Zr O O O O Zr Zr O O O O Zr Zr O O O O Zr Zr O O O O Zr Zr O O O O Zr Zr O O Se In In Se Se In In Se Se In In Se Se In In Se Se In In Se Se In In Se Se In In Se Se In In Se Se In In Se", "substrate_atoms": 84, "positions_from_the_learned_potential_A": [[-5.41, -0.57, 6.97], [-7.19, -4.06, 7.19], [-7.17, -1.75, 7.92], [-5.4, -5.01, 7.8], [-5.39, -2.62, 8.49], [-7.2, -6.21, 8.75], [-5.4, -4.79, 9.89], [-7.19, -2.03, 10.15], [-7.19, -6.03, 10.8], [-5.39, -2.91, 10.75], [-5.39, -0.58, 11.37], [-7.19, -4.15, 11.65], [-5.39, -2.71, 12.84], [-7.19, -6.3, 13.13], [-7.19, -4.0, 13.72], [-5.39, -0.83, 13.72], [-5.39, -4.85, 14.31], [-7.19, -2.12, 14.61], [-5.39, -0.67, 15.79], [-7.19, -4.26, 16.09], [-7.19, -1.95, 16.68], [-5.39, -5.11, 16.68], [-5.39, -2.81, 17.27], [-7.19, -0.07, 17.57], [-5.39, -4.95, 18.75], [-7.19, -2.21, 19.05], [-7.19, -6.23, 19.64], [-5.39, -3.07, 19.64], [-5.39, -0.76, 20.23], [-7.19, -4.35, 20.53], [-5.4, -2.91, 21.71], [-7.16, -0.13, 22.0], [-7.12, -4.16, 22.6], [-5.38, -1.04, 22.6], [-5.36, -5.07, 23.18], [-7.22, -2.28, 23.43], [-5.56, -0.79, 24.65], [-7.08, -4.36, 24.89], [-7.18, -2.07, 25.53], [-5.32, -5.45, 25.5], [-5.37, -2.89, 26.24], [-0.38, -0.34, 26.53], [-1.82, -0.57, 6.97], [-3.59, -4.06, 7.19], [-3.58, -1.75, 7.92], [-8.99, -5.01, 7.8], [-1.79, -2.62, 8.49], [-3.6, -6.21, 8.75], [-8.99, -4.79, 9.89], [-3.59, -2.03, 10.15], [-3.59, -6.03, 10.8], [-1.8, -2.91, 10.75], [-1.8, -0.58, 11.37], [-3.6, -4.15, 11.65], [-1.8, -2.71, 12.84], [-3.6, -6.3, 13.13], [-3.6, -4.0, 13.72], [-1.8, -0.83, 13.72], [-8.99, -4.85, 14.31], [-3.6, -2.12, 14.61], [-1.8, -0.67, 15.79], [-3.6, -4.26, 16.09], [-3.6, -1.95, 16.68], [-8.99, -5.11, 16.68], [-1.8, -2.81, 17.27], [-3.6, -0.07, 17.57], [-8.99, -4.95, 18.75], [-3.6, -2.21, 19.05], [-3.6, -6.23, 19.64], [-1.8, -3.07, 19.64], [-1.8, -0.76, 20.23], [-3.6, -4.35, 20.53], [-1.86, -2.9, 21.71], [-3.59, -0.18, 22.01], [-3.57, -4.18, 22.62], [-1.76, -1.02, 22.53], [-8.92, -4.99, 23.24], [-3.74, -2.33, 23.54], [-1.87, -0.91, 24.56], [-3.58, -4.54, 24.94], [-3.61, -2.1, 25.57], [-8.82, -5.21, 25.42], [-1.8, -3.09, 26.12], [-3.66, -0.15, 26.34], [-8.2, -4.26, 50.63], [-3.42, -4.26, 49.45], [-3.42, -4.25, 46.65], [-4.61, -2.15, 45.46], [-3.42, -4.26, 42.43], [-5.82, -0.04, 41.25], [-5.82, -0.04, 38.46], [-3.41, -4.25, 37.28], [-5.81, -0.04, 34.24], [-1.03, -0.04, 33.05], [-4.63, -2.15, 30.26], [-5.79, -0.03, 29.1], [-4.61, -2.15, 50.63], [-7.02, -2.15, 49.45], [-7.02, -2.15, 46.65], [-1.01, -0.04, 45.46], [-7.01, -2.15, 42.43], [-5.82, -4.26, 41.25], [-5.82, -4.25, 38.46], [-7.01, -2.15, 37.28], [-5.81, -4.26, 34.24], [-8.22, -4.25, 33.08], [-1.01, -0.05, 30.25], [-5.81, -4.28, 29.09], [-1.01, -0.04, 50.63], [-3.42, -0.04, 49.45], [-3.42, -0.04, 46.65], [-8.21, -4.25, 45.46], [-3.42, -0.04, 42.43], [-2.23, -2.15, 41.25], [-2.22, -2.15, 38.46], [-3.41, -0.04, 37.28], [-2.22, -2.15, 34.24], [-4.63, -2.15, 33.06], [-8.21, -4.28, 30.29], [-2.22, -2.16, 29.14]], "relaxed_positions_A": [[-5.41, -0.57, 6.97], [-7.19, -4.06, 7.19], [-7.17, -1.75, 7.92], [-5.4, -5.01, 7.8], [-5.39, -2.62, 8.49], [-7.2, -6.21, 8.75], [-5.4, -4.79, 9.89], [-7.19, -2.03, 10.15], [-7.19, -6.03, 10.8], [-5.39, -2.91, 10.75], [-5.39, -0.58, 11.37], [-7.19, -4.15, 11.65], [-5.39, -2.71, 12.84], [-7.19, -6.3, 13.13], [-7.19, -4.0, 13.72], [-5.39, -0.83, 13.72], [-5.39, -4.85, 14.31], [-7.19, -2.12, 14.61], [-5.39, -0.67, 15.79], [-7.19, -4.26, 16.09], [-7.19, -1.95, 16.68], [-5.39, -5.11, 16.68], [-5.39, -2.81, 17.27], [-7.19, -0.07, 17.57], [-5.39, -4.95, 18.75], [-7.19, -2.21, 19.05], [-7.19, -6.23, 19.64], [-5.39, -3.07, 19.64], [-5.39, -0.76, 20.23], [-7.19, -4.35, 20.53], [-5.4, -2.91, 21.71], [-7.17, -0.13, 21.99], [-7.13, -4.15, 22.6], [-5.39, -1.03, 22.6], [-5.38, -5.07, 23.18], [-7.2, -2.27, 23.43], [-5.53, -0.8, 24.66], [-7.1, -4.36, 24.88], [-7.19, -2.06, 25.53], [-5.33, -5.42, 25.51], [-5.37, -2.91, 26.21], [-0.34, -0.31, 26.51], [-1.82, -0.57, 6.97], [-3.59, -4.06, 7.19], [-3.58, -1.75, 7.92], [-8.99, -5.01, 7.8], [-1.79, -2.62, 8.49], [-3.6, -6.21, 8.75], [-8.99, -4.79, 9.89], [-3.59, -2.03, 10.15], [-3.59, -6.03, 10.8], [-1.8, -2.91, 10.75], [-1.8, -0.58, 11.37], [-3.6, -4.15, 11.65], [-1.8, -2.71, 12.84], [-3.6, -6.3, 13.13], [-3.6, -4.0, 13.72], [-1.8, -0.83, 13.72], [-8.99, -4.85, 14.31], [-3.6, -2.12, 14.61], [-1.8, -0.67, 15.79], [-3.6, -4.26, 16.09], [-3.6, -1.95, 16.68], [-8.99, -5.11, 16.68], [-1.8, -2.81, 17.27], [-3.6, -0.07, 17.57], [-8.99, -4.95, 18.75], [-3.6, -2.21, 19.05], [-3.6, -6.23, 19.64], [-1.8, -3.07, 19.64], [-1.8, -0.76, 20.23], [-3.6, -4.35, 20.53], [-1.84, -2.91, 21.72], [-3.6, -0.18, 22.0], [-3.58, -4.18, 22.62], [-1.77, -1.01, 22.54], [-8.94, -5.01, 23.23], [-3.7, -2.3, 23.52], [-1.84, -0.9, 24.58], [-3.58, -4.52, 24.91], [-3.62, -2.07, 25.57], [-8.84, -5.2, 25.43], [-1.81, -3.08, 26.11], [-3.64, -0.15, 26.34], [-8.19, -4.26, 50.63], [-3.41, -4.26, 49.45], [-3.41, -4.26, 46.64], [-4.6, -2.15, 45.46], [-3.41, -4.26, 42.43], [-5.81, -0.05, 41.25], [-5.81, -0.04, 38.46], [-3.4, -4.26, 37.27], [-5.8, -0.05, 34.24], [-1.02, -0.05, 33.05], [-4.62, -2.15, 30.27], [-5.78, -0.03, 29.1], [-4.6, -2.15, 50.63], [-7.01, -2.15, 49.45], [-7.01, -2.15, 46.64], [-1.0, -0.04, 45.46], [-7.0, -2.15, 42.43], [-5.81, -4.26, 41.25], [-5.81, -4.26, 38.46], [-7.0, -2.15, 37.27], [-5.8, -4.26, 34.24], [-8.21, -4.26, 33.08], [-1.01, -0.05, 30.25], [-5.81, -4.28, 29.09], [-1.0, -0.05, 50.63], [-3.41, -0.05, 49.45], [-3.41, -0.04, 46.64], [-8.2, -4.26, 45.46], [-3.41, -0.05, 42.43], [-2.22, -2.16, 41.25], [-2.22, -2.15, 38.46], [-3.4, -0.04, 37.27], [-2.21, -2.15, 34.24], [-4.62, -2.16, 33.07], [-8.21, -4.27, 30.3], [-2.22, -2.16, 29.13]], "largest_force_eV_per_A": 0.06}, "run_times": ["structure search with the learned potential PET-MAD and D3 (120 atoms): 383 s on 16 vCPUs (AMD EPYC).", "r²SCAN+rVV10 potentials and edges of a bulk crystal in our DFT code, 2 runs (4 to 6 atoms): 4 to 8 s each on 16 vCPUs (AMD EPYC, Intel Xeon).", "HSE06 band edges of a bulk crystal in our DFT code, 2 runs (4 to 6 atoms): 6 to 13 s each on 16 vCPUs (AMD EPYC).", "r²SCAN+rVV10 relaxation of a slab in our DFT code, 3 runs (36 to 120 atoms): 35 to 647 s each on 16 vCPUs (AMD EPYC).", "r²SCAN+rVV10 single point of a slab in our DFT code, 3 runs (36 to 120 atoms): 36 to 218 s each on 16 vCPUs (AMD EPYC)."]}